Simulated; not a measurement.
{"film": "amorphous In–Zn oxide (In:Zn = 1:3)", "defect": "an added O₂ molecule", "series": "O₂ molecules in amorphous In–Zn oxide (In:Zn = 1:3), from site to site", "method": "Plane-wave PAW DFT in our DFT code, at the one k-point (¼, ¼, ¼) and at the film's own fixed lattice. r²SCAN found the structures, with the middle of a smooth cutoff at 330 eV in the searches and then at 540 eV. HSE06, DD-PBE0 and HISS are single points at those structures, at 510 eV. DD-PBE0 has 1/ε∞ = 0.252 of exact exchange, by the film's calculated ε∞, and HISS is a double range-separated hybrid. An even number of electrons was relaxed without spin, and then tested for a lower magnetic state in r²SCAN, but not in the hybrids. \"HSE06, relaxed\" is no single point, but has each structure converged again in HSE06. At each charge DFT relaxed starting structures about the site. Where a first round of those gave a form of the wanted sort, with an even number of electrons, a learned potential proposed more. The lowest form of that sort was taken, which needn't be the lowest in the cell. Where hops were searched, it then settled, step by step, into any lower minimum that it reaches with its charge kept, either over less than 0.2 eV or, if that minimum is no hop away, by a way no higher than its lowest hop. The film wasn't annealed about it. The two added O stay bonded: as a molecule at 0, a superoxide at −1 and a peroxide at −2. Unlike other even forms, the molecule was relaxed with spin, as a triplet, and has to keep at least 1.4 of its spin of 2 on its own atoms. Two separate added O may lie lower, and so may the charge −4, as two oxide ions. The first starts lay within about 3.5 Å of the chosen O, and were followed wherever they relaxed to. No dispersion correction was added, which would lower a molecule's energy in the film. Its turning and rattling are treated as harmonic vibrations, which is crude in a wide void. A hop moves the defect by over 1.5 Å, or changes which anions are bonded to each other. It keeps its charge all the way, and in r²SCAN has a barrier back of at least 0.15 eV. Ways on which the charge leaves for a band weren't aimed at, and don't count. A hop may only cross the void that it's in, and leaving that can take several times as much, so the lowest doesn't show how mobile it is. It starts beside its cell's widest void, so the barriers to leaving that are probably higher than those between narrower places. Only the triplet's moves to other voids were aimed at, and at most sites only to those in which the molecule has at least 1.6 of its spin. That shuts out narrow voids, and any where it shares its spin with the film's O. A way counts if it keeps 1.4 at every minimum, though it may have less at a saddle. Splitting, or bonding to the film's O as a singlet, may be easier. A hop's barrier is r²SCAN's highest saddle over the start, with no zero-point energy or correction for images. Where it has several, those within 0.1 eV of that one were tested too, and some lower ones, as where its prefactor is large. Its rate adds the waiting time over any of them that lengthens the wait by a quarter or more in some method. An untested one may still be the slowest. A rate is along that one way, and counts no time in any minimum but the start. A hop's end may fall further. A single hop may be undone, so these aren't the activation energies of diffusion. Climbing-image nudged elastic bands (NEBs) ran towards the likeliest neighbouring minima. A saddle was sought at each hump, and any that converged was relaxed down both sides, until saddles, or NEBs with no hump, joined the two ends, or a few rounds had run. The lowest hops found are given, with each sort of end in turn. Rates are from harmonic transition-state theory with quantum modes and no thermal expansion, times Skodje and Truhlar's tunnelling factor for a parabolic barrier. A prefactor is one saddle's rate divided by exp(−barrier/kT), so it includes the zero-point energy, which the barrier leaves out. Every method's rate has r²SCAN's prefactor, in which any other mode within 15 cm⁻¹ of zero counts as 15. The modes are the whole cell's, at the lower cutoff. Structures and charges are r²SCAN's. A way that was still unjoined after a few rounds of NEBs was dropped, unless those put it under every joined hop, in which case more were run. In, Ga and Zn count as bonded to O, F or N within 2.65, 2.35 and 2.5 Å, and to Cl within 0.35 more. Two anions are bonded within 2.1 Å, or 2.3 with Cl. A metal's count of O leaves out an added O₂. Its bond to O is broken or made if it passes that length by 0.15 Å on both sides.", "film's_making": "The film is modelled by 7 cubic, periodic and stoichiometric cells of 153 atoms, with no surface and no hydrogen of their own. A learned potential cooled each from a melt, at 30 K/ps from 1,900 to 700 K, at no pressure. Most compositions were cooled more slowly, but those like this one then tend to crystallise. 3 more of this film's cells were dropped for beginning to crystallise. r²SCAN relaxed the cells to zero pressure, though a cube keeps a shear stress of about 1 GPa, and aged them: it put a vacancy (neutral, and +2) or a proton at each O, or a hydride beside each metal atom, relaxed, undid that and relaxed again, and kept any form that was over 0.04 eV lower with no O–O or metal–metal bond. A wider search can still find lower ones. A sputtered or ALD film isn't made so, and its structure may differ.", "known_errors": "At 14 sites of seven such defects in two compositions, r²SCAN's search was repeated with about twice the starts and paths. Two, of F and Cl in an O's place, found lower starts and hadn't ended. Of the others' 14 lowest barriers, eight stayed within 0.05 eV, and six fell, by 3 to 23%, so a lower hop is often missed. Converged again in cells four times as large, in r²SCAN at the lower cutoff, 13 barriers moved by 0.06 eV (root mean square; 4% of their mean), and one of them by about 20%. Another, which moves 26 atoms, didn't converge there. At the same structures, 94 r²SCAN barriers, none of them O₂'s, differed in VASP by 0.05 eV (root mean square; 4% of their mean), and the oxide ion's by 9%. Against the RPA at the same structures, 131 barriers of F, Cl, N₂ and the oxide ion differed by 8% in r²SCAN, 4% in HSE06, 5% in DD-PBE0 and 14% in HISS (root mean squares, over their mean of 1.3 eV). These defects' prefactors weren't tested, and nor was the harmonic approximation.", "lab_check": "We know of no measured barrier or rate that is surely this defect's, so these values are unchecked.", "cell": {"atoms": "In18 Zn54 O81", "side_Å": 12.4, "film's_density_g/cm³": 6.03}, "site": "cell 5, site 95, an O that was chosen beside its cell's widest void", "charges": [{"charge": "0", "start": {"it_is": "a triplet O₂ molecule", "bonds": ["O–O at 1.226 Å"], "its_anions": [{"atom": "O", "its_metals_(and_how_many_O_each_has)": "none", "Bader_charge_e": -0.15, "spin": 0.8}, {"atom": "O", "its_metals_(and_how_many_O_each_has)": "Zn at 2.27 Å (4 O)", "Bader_charge_e": -0.11, "spin": 0.85}]}, "other_charges'_lowest_forms,_with_electrons_at_the_conduction_edge": {"−1": {"away_Å": 0.2, "over_this_start,_with_that_move_but_no_barrier_eV": {"r²SCAN": -0.59, "HSE06": -0.95, "DD-PBE0": -1.27, "HISS": -1.42, "HSE06, relaxed": -0.92}}, "−2": {"away_Å": 3.2, "over_this_start,_with_that_move_but_no_barrier_eV": {"r²SCAN": -0.61, "HSE06": -1.15, "DD-PBE0": -1.78, "HISS": -2.17, "HSE06, relaxed": -1.14}}}, "search": "24 relaxations at neighbouring places, 11 NEBs and 4 saddles, some of which may be the same", "hops": [{"hop": "O₂ moves to another place", "its_move_Å": 3.01, "saddles_on_the_way": 1, "film's_change": {"furthest_move": "O by 4.02 Å", "move_over_0.5_Å": "6 O and 3 Zn", "bonds_broken": "5 Zn–O", "bonds_made": "6 Zn–O"}, "saddle": {"its_unstable_mode_moves_most": "Zn", "bonds": ["O–O at 1.245 Å"], "its_anions": [{"atom": "O", "its_metals_(and_how_many_O_each_has)": "Zn at 2.18 Å (2 O)", "Bader_charge_e": -0.18, "spin": 0.74}, {"atom": "O", "its_metals_(and_how_many_O_each_has)": "Zn at 2.35 Å (3 O)", "Bader_charge_e": -0.18, "spin": 0.76}], "moving_O's_metals": "Zn at 2.18 Å (2 O)", "atoms_within_3.5_Å_of_the_moving_O_xyz": "O 0.00 0.00 0.00; O -0.16 -1.20 0.27; Zn -0.95 0.44 -1.91; O -0.25 1.43 2.09; Zn 1.54 0.81 1.91; O 2.21 -0.82 1.13; O -2.09 1.52 -0.93; O -0.26 -1.11 -2.69; Zn -1.79 2.10 1.06; O -2.64 -1.56 -0.38; Zn -2.07 -1.93 1.44; Zn 1.54 -2.55 1.52; Zn 3.28 -0.56 -0.44; In 0.92 -2.73 -1.88", "imaginary_wavenumber_cm⁻¹": 47}, "end": {"it_is": "a triplet O₂ molecule", "bonds": ["O–O at 1.249 Å"], "its_anions": [{"atom": "O", "its_metals_(and_how_many_O_each_has)": "Zn at 2.14 Å (3 O)", "Bader_charge_e": -0.2, "spin": 0.72}, {"atom": "O", "its_metals_(and_how_many_O_each_has)": "Zn at 2.29 Å (3 O), Zn at 2.48 Å (4 O)", "Bader_charge_e": -0.2, "spin": 0.72}]}, "end_over_the_start_eV": {"r²SCAN": 0.77, "HSE06": 0.95, "DD-PBE0": 0.97, "HISS": 1.13, "HSE06, relaxed": 0.88}, "barrier_eV": {"r²SCAN": 0.92, "HSE06": 1.1, "DD-PBE0": 1.11, "HISS": 1.24, "HSE06, relaxed": 1.05}, "barrier's_range_across_methods": {"eV": 0.32, "percent_of_their_mean": 30}, "zero-point_change_eV": -0.01, "rates": {"100 °C": {"prefactor_THz": 0.5, "log10_of_the_rate_per_second": {"r²SCAN": -0.7, "HSE06": -3.1, "DD-PBE0": -3.3, "HISS": -5.1, "HSE06, relaxed": -2.5}, "range_in_decades": 4.4}, "250 °C": {"prefactor_THz": 0.47, "log10_of_the_rate_per_second": {"r²SCAN": 2.8, "HSE06": 1.1, "DD-PBE0": 1.0, "HISS": -0.3, "HSE06, relaxed": 1.5}, "range_in_decades": 3.1}, "400 °C": {"prefactor_THz": 0.46, "log10_of_the_rate_per_second": {"r²SCAN": 4.8, "HSE06": 3.4, "DD-PBE0": 3.3, "HISS": 2.3, "HSE06, relaxed": 3.8}, "range_in_decades": 2.4}}}], "notes": ["It also shifts to and from a neighbouring place, over less than 0.2 eV and with too low a barrier back to count as a hop.", "In r²SCAN, HSE06, DD-PBE0, HISS and relaxed HSE06, another charge's lowest form lies under the top of every hop that was found, so it may sooner change its charge in a film that has free electrons. Doing so in place may take more."]}], "note_on_the_runs": "A run of rough relaxations has up to four, with the time of all and the steps of the longest.", "run_times": ["rough r²SCAN relaxations of a search, in our DFT code, 6 runs (155 atoms): 471 to 2,910 s each on 8 vCPUs (AMD EPYC, Intel Xeon).", "rough r²SCAN bands, with their saddles and descents, in our DFT code, 11 runs (155 atoms): 241 to 11,825 s each on 8 vCPUs (AMD EPYC, Intel Xeon).", "r²SCAN saddle search and single point, in our DFT code (155 atoms): 865 s on 16 vCPUs (Intel Xeon).", "single points in HSE06, DD-PBE0, HISS, with the search for lower states, in our DFT code, 2 runs (155 atoms): 234 to 250 s each on one H100.", "HSE06 saddle search and single point, in our DFT code (155 atoms): 96 s on one H100.", "r²SCAN relaxation and single point, in our DFT code (155 atoms): 663 s on 16 vCPUs (Intel Xeon).", "HSE06 relaxation and single point, in our DFT code (155 atoms): 142 s on one H100.", "the whole cell's rough r²SCAN force constants, by finite differences, in our DFT code, 2 runs (155 atoms): 259 to 272 s each on one H100."]}